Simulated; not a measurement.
{"property": "nucleation of a metal on a surface: a small cluster, flat against heaped", "metal": "Mn", "atoms": 3, "substrate": "bare θ-TaN(0001), ending in Ta", "series": ["Mn clusters on bare θ-TaN(0001), ending in Ta, by the number of atoms", "Clusters of 3 atoms on bare θ-TaN(0001), ending in Ta, by the metal", "Clusters of 3 Mn atoms, by the substrate"], "slab": "The slab was cut from the bulk crystal, with 7 atomic layers, and Ta outermost on both sides. The lowest 3 are held at the bulk's places. Its cell has 84 atoms. θ-TaN has the structure of WC, and isn't the usual hexagonal phase, ε. Barrier films are mostly cubic or amorphous.", "method": "Plane-wave PAW DFT, with a dipole correction, a 3×3 k-mesh and 0.15 eV of Gaussian smearing, from which the energies are extrapolated to none. PBEsol (cutoff 510 eV) chose the structures. r²SCAN+rVV10 (510 eV) and RPBE (510 eV) relaxed those again wherever they give a value, with no wider search. All are on r²SCAN+rVV10's lattice. In the DFT code each final energy had a search for lower electronic states with collinear spins, which doesn't try every magnetic order. There is no spin–orbit, zero-point or thermal term, and no vibrations were calculated. The free atom is in each method's lowest state, which needn't be the real atom's.", "search": "The learned potentials PET-MAD-S v1.6.0 and PET-OMat-S v1.0.0 (with D3) and a third one relaxed 370 random, grown and altered starts, and any that split or came within 4.3 Å of its periodic image was dropped. PBEsol at 450 eV on a 2×2 k-mesh shifted off Γ began to relax 12 of their low structures, and went on with 7, of which 2 had the full settings. A potential also chose some of the relaxations' steps, but every structure here ends on DFT's own forces (at most 0.06 eV/Å, or 0.08 in the other relaxed methods). In r²SCAN+rVV10 the lone adatom is a lower one, at another site or spin than the one that is printed, from a separate search for its diffusion in the same cell. The clusters had no such search, so that is left out of the agreement on the binding's sign.", "definitions": "A cluster is heaped if an atom sits on top of others, or stands over 1.2 Å above one and clearly further from the slab, so an upright one counts. Any other is called flat, and can be tilted, puckered or even three-dimensional. Either may be a saddle. One under which a bond of the slab has parted counts apart, as reacted. Reactions, alloying and defects weren't searched for. But for their difference, the energies are of the lower of flat and heaped, and a positive binding is a gain.", "known_errors": "This method missed our own marks against measurements. In r²SCAN+rVV10, dimers' binding on metals had a median error of 47% (0.09 eV; always guessing the measured median gives 34%), too strong in 6 of 14, with the right sign in 10 of 11 changes over 0.1 eV. Lone atoms' binding, nearly all on metals, had a median error of 26% (0.53 eV; always guessing the measured median gives 15%), too strong in 21 of 26, with the right sign in 48 of 62 changes over 0.1 eV. Whether the flat cluster of six is the lower gave the observed wetting in 50 of 59 pairs, and wrongly said 'wets' in 9 and 'does not wet' in 0, while guessing that metals alone are wetted gets 50. No nitride, silica or passivated face was among these. A search of twice the effort from another seed, on 25 random pairs of this sort, ended over 0.1 eV lower for 8 of 129 structures and as much higher for 1 (by at most 1.2 eV, or 11% of that one's binding against free atoms). It found 6 forms that the first hadn't, and missed 3. With a denser mesh (and a metal one layer thicker) or a wider sheet, the binding per atom of 12 clusters of four against free atoms moved by at most 0.09 eV (2%). Heaped less flat moved by at most 0.11 eV (10% of its mean size), but for one case whose new search missed the lowest heap, by 2.0 eV.", "doubts": ["Some of these results are doubtful; see the notes after them."], "energies_eV": {"binding per atom, against lone adatoms": {"PBEsol": 0.31, "r²SCAN+rVV10": 0.04, "RPBE": 0.16}, "binding of the last atom, against a lone adatom": {"PBEsol": 0.55, "r²SCAN+rVV10": 0.72, "RPBE": 0.62}, "binding per atom, against free atoms": {"PBEsol": 4.08, "r²SCAN+rVV10": 3.65, "RPBE": 3.18}}, "agreement_on_the_sign": {"binding per atom, against lone adatoms": "all 2 methods agree"}, "forms_not_found": {"heaped": "Of the heaped structures that PBEsol followed, 3 became flat."}, "structures_in_PBEsol": {"surface_cell_ang": [[10.15, 0.0], [-5.07, 8.79]], "flat": {"shape": "planar", "raised_atoms": 0, "distances_between_neighbours_ang": [2.63, 2.63, 2.63], "each_atom's_nearest_in_the_slab_ang": ["Ta 2.61, Ta 2.61, Ta 2.78", "Ta 2.60, Ta 2.61, Ta 2.78", "Ta 2.61, Ta 2.61, Ta 2.78"], "heights_over_the_clean_slab's_highest_atom_but_H_ang": [2.04, 2.04, 2.04], "largest_move_of_a_slab_atom_but_H_ang": 0.03, "bader_charge_e": -0.41, "atoms'_Hirshfeld_moments_muB": [3.5, 3.5, 3.5], "moment_of_the_cell_muB": 9.6, "work_function_eV": 4.01, "binding_within_the_cluster_lifted_off_and_frozen_eV": 2.61, "binding_of_that_frozen_cluster_to_the_slab_eV": 9.62, "distance_to_its_periodic_image_ang": 8.0, "atoms_from_its_middle_ang": ["Mn 0.76 -1.32 0.00", "Mn 0.76 1.32 0.00", "Mn -1.52 0.00 0.00"], "nearest_slab_atoms_ang": ["Ta -0.86 1.50 -2.03", "Ta 1.73 0.00 -2.03", "Ta -0.86 -1.49 -2.03", "Ta -3.41 0.00 -2.03", "Ta 1.71 -2.96 -2.03", "Ta 1.71 2.96 -2.03"]}}, "lone_adatom": {"binding_against_the_free_atom_eV": {"PBEsol": 3.76, "r²SCAN+rVV10": 3.61, "RPBE": 3.02}, "in_PBEsol": {"each_atom's_nearest_in_the_slab_ang": ["Ta 2.65, Ta 2.66, Ta 2.69"], "heights_over_the_clean_slab's_highest_atom_but_H_ang": [2.05], "largest_move_of_a_slab_atom_but_H_ang": 0.02, "bader_charge_e": -0.05, "atoms'_Hirshfeld_moments_muB": [3.8], "moment_of_the_cell_muB": 3.0, "work_function_eV": 4.4}}, "free_atom's_unpaired_electrons": {"PBEsol": 5.0, "r²SCAN+rVV10": 5.0, "RPBE": 5.0}, "clean_slab_in_PBEsol": {"work_function_eV": 5.13}, "other_runs": "Those of the lone adatom, the clean slab and the other references are in this pair's record of two atoms, and each smaller cluster's in its own.", "notes_on_the_results": {"doubts": ["The program questioned the state or energy of the lone adatom in r²SCAN+rVV10 (unconfirmed_state) and the clean slab in r²SCAN+rVV10 (lower_energy_magnetic_state, unconfirmed_state).", "The clean slab is magnetic in r²SCAN+rVV10, which may be an artefact, and the energies there include whatever of that magnetism the metal quenches."]}, "run_times": ["relaxations with a learned potential, and not DFT, 3 runs (87 atoms): 1 to 14 s each on one shared H100.", "search for a cluster's structures on the learned potential PET-MAD-S v1.6.0 (87 atoms): 562 s on 8 vCPUs (Intel Xeon).", "search for a cluster's structures on the learned potential PET-OMat-S v1.0.0 (87 atoms): 347 s on 8 vCPUs (Intel Xeon).", "PBEsol points of a first look at a cluster, in the DFT code, 3 runs (87 atoms): 238 to 446 s each on 8 vCPUs (AMD EPYC, AMD EPYC 9755).", "PBEsol points of a first look at a cluster (first steps chosen on PET-MAD-S v1.6.0, corrected to them), in the DFT code, 2 runs (87 atoms): 485 to 745 s each on 8 vCPUs (AMD EPYC 9755).", "PBEsol points of a first look at a cluster (first steps chosen on PET-OMat-S v1.0.0, corrected to them), in the DFT code, 7 runs (87 atoms): 344 to 1,316 s each on 8 vCPUs (AMD EPYC 9755, Intel Xeon).", "PBEsol points that relax a cluster, in the DFT code, 2 runs (87 atoms): 429 to 495 s each on 8 vCPUs (AMD EPYC 9755).", "PBEsol points that relax a cluster (first steps chosen on PET-MAD-S v1.6.0, corrected to them), in the DFT code (87 atoms): 605 s on 8 vCPUs (AMD EPYC 9755).", "PBEsol points that relax a cluster (first steps chosen on PET-OMat-S v1.0.0, corrected to them), in the DFT code, 3 runs (87 atoms): 1,664 to 4,502 s each on 8 vCPUs (AMD EPYC 9755, Intel Xeon).", "PBEsol points that relax a cluster, with the search for lower states, in the DFT code (87 atoms): 445 s on 16 vCPUs (AMD EPYC).", "PBEsol points that relax a cluster, with the search for lower states (first steps chosen on PET-OMat-S v1.0.0, corrected to them), in the DFT code (87 atoms): 1,769 s on 16 vCPUs (Intel Xeon).", "r²SCAN+rVV10 points that relax a cluster, with the search for lower states (first steps chosen on PET-OMat-S v1.0.0, corrected to them), in the DFT code (87 atoms): 4,598 s on 16 vCPUs (AMD EPYC).", "RPBE points that relax a cluster, with the search for lower states (first steps chosen on PET-OMat-S v1.0.0, corrected to them), in the DFT code (87 atoms): 1,083 s on 16 vCPUs (AMD EPYC).", "PBEsol single points of a cluster lifted off its slab, with the search for lower states, in the DFT code (3 atoms): 37 s on 8 vCPUs (Intel Xeon)."]}